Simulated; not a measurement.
{"reaction": "RuO4 + SiCl(OSiH3)3 → RuO3(OSi(OSiH3)3)Cl", "site": "SiCl(OSiH3)3 stands for a chloride. The surface is silica.", "what": "Addition across Ru=O. It breaks Si–Cl, and makes Ru–Cl and Si–O.", "about": "In area-selective deposition, unwanted growth often starts at a few sites or flaws of the surface that should stay bare. This is one first reaction at such a site, of a precursor, a fragment of one, an inhibitor, a co-reactant or a by-product. The second reactant is a small molecule that stands for one site of a surface, and its other groups only cap the bonds that would go on into the solid. It's free in the gas, so it lacks the solid's stiffness, crowding and neighbouring sites, and a cap that bends round and binds can set a value or a trend. Each molecule is taken as a monomer, though some dimerise, as many of Al's do. The entropies and rates are those of two free molecules, so they don't give a chance of sticking to a surface. The reaction was listed by rule, so the same pair may react faster in another way, and its molecules may never have been made. A complex may be held by a cap, and needn't be the lowest. Formulas show which atoms were joined at the start, and no multiple bonds.", "method": {"program": "PySCF 2.15.1, in Gaussian basis sets with density fitting. Elements beyond Kr have scalar-relativistic core potentials, and lighter ones no relativity.", "search": "The learned potential OrbMol-v2 searched each molecule's shapes, conformers and spins. It sought the path from random guesses with the bonds half made, and by drawing the free molecules together, and followed each saddle down on both sides. Isomers of one complex are taken to interconvert freely.", "structures": "The lowest few forms of each molecule and the lowest path's saddles were relaxed in ωB97X-D3(BJ), in def2-TZVP with def2-SVP on C and H. So were that path's intermediates, and the reactants' complex and the deepest one where the potential binds them by over 34 kJ/mol, in one whole spin. That functional also gave the harmonic vibrations (by finite differences), the dipoles, the Mayer bond orders and the Hirshfeld charges, whose free atoms are spherical, spin-restricted Hartree–Fock ones.", "energies": "Single points on those structures in def2-TZVPD, with no counterpoise correction. ωB97M-V is the main method, and each molecule has the spin that is lowest in it. Open shells are unrestricted, and so is a singlet saddle, pair's complex or molecule with a partly filled d shell, where ωB97X-D3(BJ) finds that lower. Those states were tested for stability only in that functional, from which the others start. The d⁰ molecules of Cr, Ru and Os were tested too, unless a doubt says otherwise, but are taken as open shells only where all four functionals prefer that by 8 kJ/mol or more, since exact exchange favours it. Other singlet molecules are restricted and untested. r²SCAN has no exact exchange, and usually puts barriers too low. Spin–orbit coupling is left out, but for the levels of free O, OH and halogen atoms, which are from separate first-order PBE0 runs in our DFT code.", "thermal_terms": "Ideal gases at 1 bar, of rigid rotors with unscaled harmonic vibrations, each in one conformer. The entropy of modes under about 100 cm⁻¹ is damped by Grimme's formula. All the methods share these terms.", "rates": "Transition-state theory from the free reactants over each saddle, with Eckart's tunnelling. That is in series with their meeting, as hard spheres 5 Å across, and with the products' parting, by detailed balance with such a meeting (or for a single product, with its falling apart at kT/h). They're forward rates, in the limit of high pressure, with any complex in a steady state. An error of 10 kJ/mol changes one eightfold at 300 °C. The shared entropies' error can be tenfold too, and isn't in the spread."}, "known_errors": ["Against measurements on small molecules, ωB97M-V missed three of our five marks. Its reaction enthalpies are off by 7 kJ/mol on average (8%) in 27 cases with no transition metal, which passed, and by 20 (24%) in 14 with one, which missed. Its 16 rates of abstraction are off threefold on average, which passed. Its 12 other rates are off twentyfold, and their changes between like cases by 106%, which missed. The worst are its only two of transition metals: Ti(NMe2)4 with NH3 is ten million times too slow, for no known reason, and Fe(CO)4 with H2, which changes spin, 20,000 times too fast. Its 20 activation energies are off by 7 kJ/mol (42%), which missed. In that order CCSD(T), which lacks that Ti case, is off by 6%, 16%, elevenfold, eightfold and 21%. Four more cases have no calculated rate. Nearly all the rates are of silanes and germanes, and none is of Mo, W, Ru, Rh or Ir, nor of an exchange between centres, a silylation, an addition to an oxo or a transfer of O.", "In 47 random cases with a rate, most of them small, a separate search from other random starts gave one over ten times higher in 1 (2%), by 300,000 times, and over ten times lower in 2.", "DFT refines only the potential's lowest saddle for a stage, unless that fails. ", "No site's model was checked against a measurement on a surface. So a small difference between two sites may be chance."], "molecules": {"RuO4": {"spin": "singlet", "charges_e": ["Ru +1.07"], "dipole_D": 0.0, "symmetry_number": 12}, "SiCl(OSiH3)3": {"spin": "singlet", "reacting_bonds": ["Si–Cl 2.06 Å, order 1.12"], "charges_e": ["Si +0.57"], "dipole_D": 0.12, "symmetry_number": 3}, "RuO3(OSi(OSiH3)3)Cl": {"spin": "singlet", "reacting_bonds": ["Ru–Cl 2.37 Å, order 0.97", "Si–O 1.64 Å, order 1.05"], "charges_e": ["Ru +1.03", "Si +0.58"], "dipole_D": 2.83, "symmetry_number": 1}}, "the_parted_bond_in_the_product": "Si–Cl 5.42 Å, order 0.00", "reaction_enthalpy_at_298_K_kJ_mol": {"ωB97M-V": 77.7, "PW6B95-D3(BJ)": 76.1, "PBE0-D3(BJ)": 82.1, "r²SCAN-D4": 75.5, "range": "6.6 kJ/mol, 8% of their mean size", "signs": "agree"}, "of_which_zero_point_kJ_mol": 2.7, "reaction_entropy_at_298_K_J_mol_K": -156.4, "ωB97M-V_reaction_free_energy_at_1_bar_kJ_mol": {"100 °C": 136.8, "200 °C": 153.2, "300 °C": 169.5, "400 °C": 185.7}, "paths": [{"whole_spin": "singlet", "tries": 176, "path": "The lowest found. A lower one may exist.", "stages": [{"saddle_between": "the reactants' complex and the product, by descents on the potential, whose saddle is like this one", "imaginary_mode_cm-1": "127i", "enthalpy_over_the_free_reactants_at_298_K_kJ_mol": {"ωB97M-V": 126.8, "PW6B95-D3(BJ)": 115.4, "PBE0-D3(BJ)": 124.0, "r²SCAN-D4": 115.5, "range": "11.4 kJ/mol, 9% of their mean size", "signs": "agree"}, "of_which_zero_point_kJ_mol": 4.4, "entropy_at_298_K_J_mol_K": -197.8, "parting": ["Si–Cl 2.38 Å, order 0.59"], "forming": ["Ru–Cl 2.75 Å, order 0.44", "Si–O 1.87 Å, order 0.62"], "charge_on_the_first_reactants_atoms_e": 0.21, "structure_Å": "Ru 0.00 0.00 0.00; O -1.38 -0.37 0.82; O -0.01 -0.35 -1.70; O 0.58 1.49 0.40; O 1.13 -1.07 0.55; Si -0.47 -1.12 -5.53; H 0.04 0.16 -6.08; H -1.82 -1.40 -6.09; H 0.45 -2.22 -5.90; O -0.52 -1.08 -3.88; Si -1.44 -0.16 -2.88; Cl -1.80 1.60 -1.33; O -2.53 -1.13 -2.19; Si -4.08 -0.92 -1.64; H -4.06 -0.70 -0.17; H -4.82 -2.17 -1.95; H -4.72 0.23 -2.32; O -2.05 0.85 -4.02; Si -2.67 2.35 -4.30; H -1.65 3.39 -4.02; H -3.89 2.59 -3.50; H -3.01 2.38 -5.75"}]}], "rates": {"°C": [100, 200, 300, 400], "log10_rate_constant_cm3_per_molecule_and_s": {"ωB97M-V": [-34.4, -30.4, -27.7, -25.8], "PW6B95-D3(BJ)": [-32.8, -29.1, -26.7, -24.9], "PBE0-D3(BJ)": [-34.0, -30.1, -27.5, -25.6], "r²SCAN-D4": [-32.8, -29.1, -26.7, -24.9], "range": [1.6, 1.3, 1.0, 0.9]}, "ωB97M-V_log10_chance_per_collision": [-24.8, -20.8, -18.2, -16.3], "ωB97M-V_limited_at_300_°C_by": "a saddle", "ωB97M-V_tunnelling_factor_at_the_highest_saddle": [1.0, 1.0, 1.0, 1.0]}, "doubts": ["Some of these results are doubtful; see the notes after them."], "notes_on_the_results": {"doubts": ["In ωB97X-D3(BJ) RuO3(OSi(OSiH3)3)Cl has a singlet form at least 136 kJ/mol lower, in which a new Cl–O bond has formed, so it may not last.", "RuO3(OSi(OSiH3)3)Cl also has an open-shell singlet, whose energy over the closed shell in kJ/mol is -40 in ωB97M-V, -34 in PW6B95-D3(BJ), -28 in PBE0-D3(BJ), -1 in r²SCAN-D4. Exact exchange favours such states, and the functionals don't all clearly prefer it, so every method's values are for the closed shell."]}, "run_times": ["search over shapes, conformers and spins, with the learned potential OrbMol-v2, 3 runs (5 to 22 atoms): 20 to 205 s each on 4 vCPUs (AMD EPYC, Intel Xeon).", "ωB97X-D3(BJ) relaxations and vibrations, and single points in four functionals, in PySCF, 2 runs (5 atoms): 175 to 1,691 s each on 8 vCPUs (AMD EPYC).", "ωB97X-D3(BJ) relaxations and vibrations, and single points in four functionals, in PySCF (17 atoms): 846 s on 16 vCPUs (AMD EPYC).", "ωB97X-D3(BJ) relaxations and vibrations, and single points in four functionals, in PySCF, 3 runs (22 atoms): 7,898 to 12,739 s each on 32 vCPUs (AMD EPYC).", "search for a reaction's path, with the learned potential OrbMol-v2, 2 runs (22 atoms): 823 to 1,207 s each on 16 vCPUs (AMD EPYC).", "ωB97X-D3(BJ) saddle search and vibrations, and single points in four functionals, in PySCF (22 atoms): 3,074 s on 32 vCPUs (AMD EPYC)."]}